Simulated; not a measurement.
{"formula": "FrInO", "space_group": "Cmce", "property": "relaxed structure and formation energy", "method": {"name": "r²SCAN+rVV10", "program": "dft", "known_error": "On compounds with a large volume per atom in our tests, it missed measured formation enthalpies by 0.06 eV per atom and volumes by 1.7% on average."}, "notes": ["The values with spin–orbit coupling rest on a further run, with no atom moved. All the others leave it out.", "The hull is built from a list of measured and predicted phases of these elements, in the same method. Most of those were relaxed by a learned potential and then loosely by DFT, which in a few left the potential's cell as it was.", "The formation energy is relative to bcc Fr (a calculated form, as the solid has never been made), fcc In and O₂ molecules.", "Nearly all the compounds of Fr from which the hull is built are copies of like elements' compounds, so a missing competing phase is likelier than usual.", "Francium has no stable isotope, so this crystal is radioactive."], "caution": "Some of these results are doubtful; see the notes after them.", "values": {"formation_energy_eV_per_atom": -1.252, "energy_above_hull_meV_per_atom": 0, "band_gap_eV": 0.0, "states_at_fermi_level_per_eV_per_atom": 0.018, "unenhanced_sommerfeld_coefficient_mJ_per_K2_per_mol_of_atoms": 0.04, "density_g_per_cm3": 7.06, "volume_Å3_per_atom": 27.73, "magnetic_order": "none", "formation_energy_with_spin_orbit_eV_per_atom": -1.257, "band_gap_with_spin_orbit_eV": 0.0, "states_at_fermi_level_with_spin_orbit_per_eV_per_atom": 0.018, "dimensions_of_bonding": 3, "is_polar": false, "nearest_neighbours_Å": {"In–O": 2.13, "Fr–O": 3.05}, "neighbours": {"Fr": "4 O (2 at 3.05, 1 at 3.12 and 1 at 3.35 Å) [FrO₄, with angles of 88, 106, 132 and 140°]", "In": "2 O at 2.13 and 2.16 Å (86° apart)", "O": "2 In at 2.13 and 2.16 Å (94° apart) and 4 Fr (2 at 3.05, 1 at 3.12 and 1 at 3.35 Å)"}, "shortest_distances_of_other_pairs_Å": {"In–In": 3.14, "Fr–In": 3.61, "Fr–Fr": 3.85}, "lowest_mixture_of_other_formulas": [{"formula": "Fr3InO3", "space_group": "P2_1/c", "share_of_atoms": 0.583, "formation_energy_eV_per_atom": -1.522, "structure_is_by_analogy": true}, {"formula": "FrIn3", "space_group": "I-4m2", "share_of_atoms": 0.267, "formation_energy_eV_per_atom": -0.252, "structure_is_by_analogy": true}, {"formula": "FrIn3O5", "space_group": "Pnma", "share_of_atoms": 0.15, "formation_energy_eV_per_atom": -1.832, "structure_is_by_analogy": true}], "energy_above_that_mixture_meV_per_atom": -22}, "structure": {"cell": {"a": 5.734, "b": 13.606, "c": 8.53}, "sites": [["Fr", "8f", 0, 0.1744, 0.0903], ["In", "8f", 0, 0.0446, 0.6698], ["O", "8f", 0, 0.0995, 0.4357]], "relaxed_in": "r²SCAN+rVV10", "before_relaxation": {"source": "a guess, made by putting other elements into another crystal's structure, with its cell estimated from like compounds, by learned potentials and a fit to DFT's volumes", "space_group": "Cmce", "cell": {"a": 5.74, "b": 13.604, "c": 8.675}, "sites": [["Fr", "8f", 0, 0.1756, 0.0889], ["In", "8f", 0, 0.0423, 0.6699], ["O", "8f", 0, 0.1038, 0.4391]]}}, "notes_on_the_results": {"notes": ["DFT reaches this structure both by itself and after a learned potential has taken the relaxation's first steps. No distortion of lower symmetry was looked for, except any that an order of spins or orbitals brings, so the crystal may be unstable against one.", "The states at the Fermi level are averaged over about 0.1 eV. The mesh of k-points doesn't resolve so few, so they and the Sommerfeld coefficient are only rough.", "Another structure of this formula, one built by analogy with a form of CsTlO, in space group C2/m, lies 25 meV per atom above the crystal.", "The relaxed crystal is itself among the listed phases, one built by analogy with a form of CsInO.", "No moments survive from a start with parallel spins.", "It has no gap, as the valence and conduction bands overlap, by at least 0.12 eV.", "With spin–orbit coupling it has no gap, as the valence and conduction bands overlap by at least 0.10 eV. Without it there is none, as they overlap by at least 0.12 eV. The two overlaps come from different k-points, so a change in them needn't all be the coupling's.", "Its bands, in r²SCAN+rVV10, touch or overlap only slightly, and that functional can close a real gap."]}, "run_times": {"relaxation_and_ground_state": ["The learned potential PET-MAD, first guess at the structure, which DFT may not use (12 atoms): 9 s on 4 vCPUs (AMD EPYC).", "r²SCAN+rVV10 single point, 3 runs (12 atoms): from 32 s (96 k-points, light settings) to 78 s (24 k-points, spin-polarised) on 4 vCPUs (Intel Xeon), summing to 3.0 min.", "r²SCAN+rVV10 single point, 2 runs (12 atoms): 13 s (96 k-points, spin-polarised, light settings) and 25 s (300 k-points) on 16 vCPUs (Intel Xeon).", "r²SCAN+rVV10 relaxation, 3 runs (12 atoms): from 32 s (120 k-points, 2 steps) to 3.2 min (120 k-points, 8 steps) on 16 vCPUs (Intel Xeon), summing to 4.3 min.", "r²SCAN+rVV10 single point with band energies, 4 runs (12 atoms, 160 k-points): from 20 s (bands at 57 k-points) to 91 s (bands at 398 k-points) on 16 vCPUs (Intel Xeon), summing to 2.8 min.", "r²SCAN+rVV10 single point with density of states (12 atoms, 90 k-points, 720-point k-mesh for the density of states): 24 s on 16 vCPUs (Intel Xeon).", "r²SCAN+rVV10+SOC single point with density of states (12 atoms, 90 k-points, 720-point k-mesh for the density of states): 6.1 min on 16 vCPUs (Intel Xeon).", "r²SCAN+rVV10+SOC single point with band energies (12 atoms, 90 k-points, bands at 12 k-points): 89 s on 16 vCPUs (Intel Xeon).", "Together these used 4.4 vCPU-hours."]}}